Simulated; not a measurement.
{"series": "Adsorption of AcOH on AlN(0001)", "what_changes": "how the surface is ended", "about": "These values are gathered from the members' own records, and the series may have further members that aren't given here. A pair of members is compared in the methods that have both. The methods disagree on it if two put it in opposite orders, each by more than any stated margin, and it's otherwise too close to tell if one is within that margin. Signs are counted likewise. A percentage is null where the mean size is within the margin. Agreement between methods doesn't show that they're right.", "quantities": [{"quantity": "adsorption energy, in eV", "methods_and_checks": ["Plane-wave PAW DFT, with one adsorbate in a periodic slab's cell. A learned potential proposed the poses, r²SCAN+rVV10 relaxed the best, and the other functionals took its lowest structure, which they relaxed again on metals and left as it was elsewhere, so another form may be lower in them. Each value is for the lowest structure found in which the adsorbate stays whole, counted from the clean slab and the free adsorbate, and is negative for binding. A member that reacted in every start, or in effect in its lowest structure, is missing. Reactions weren't searched for and no barrier was calculated, so a member with no remark on a lower product may be only metastable too. Members can also differ in their cell, as each one's coverage shows, and unlike surfaces in their slab's thickness and in how fully they're ended."], "members": [{"member": "AlN(0001), with three F for every four top Al atoms", "note": "1.0 per nm²; O bonded to the surface's Al at 1.87 Å, hydrogen-bonded, with 5 Al–F bonds of the slab opened; its class is unchecked against measurements", "r²SCAN+rVV10": -3.15, "rev-vdW-DF2": -2.7, "RPBE-D3": -2.59, "HSE06-D3": -3.06, "ωB97M-V": -2.95}, {"member": "AlN(0001), with NH₂ on three in four of the top Al atoms and NH₃ on the rest", "note": "1.0 per nm²; hydrogen-bonded; the search also met a lower product of a reaction, at -0.89 eV in r²SCAN+rVV10; its class is unchecked against measurements", "r²SCAN+rVV10": -0.63, "rev-vdW-DF2": -0.55, "RPBE-D3": -0.57, "HSE06-D3": -0.6, "ωB97M-V": -0.57}, {"member": "AlN(0001), with OH on three in four of the top Al atoms and H₂O on the rest", "note": "1.0 per nm²; hydrogen-bonded; counted from a metastable form of the clean slab; the search also met a lower product of a reaction, at -1.10 eV in r²SCAN+rVV10; its class is unchecked against measurements", "r²SCAN+rVV10": -0.93, "rev-vdW-DF2": -0.85, "RPBE-D3": -0.73, "HSE06-D3": -0.89, "ωB97M-V": -0.8}], "agreement": {"margin": 0.05, "all methods": {"on_each_member's_sign": {"agree": 3, "disagree": 0}, "on_each_pair's_order": {"agree": 3, "disagree": 0}}, "rev-vdW-DF2 against r²SCAN+rVV10": {"on_each_member's_sign": {"agree": 3, "disagree": 0}, "on_each_pair's_order": {"agree": 3, "disagree": 0}, "mean_difference": 0.203, "mean_absolute_difference_as_percent_of_the_mean_size": 13.0, "mean_absolute_difference_in_changes_between_members_as_percent_of_their_mean_size": 14.7}, "RPBE-D3 against r²SCAN+rVV10": {"on_each_member's_sign": {"agree": 3, "disagree": 0}, "on_each_pair's_order": {"agree": 3, "disagree": 0}, "mean_difference": 0.273, "mean_absolute_difference_as_percent_of_the_mean_size": 17.4, "mean_absolute_difference_in_changes_between_members_as_percent_of_their_mean_size": 19.8}, "HSE06-D3 against r²SCAN+rVV10": {"on_each_member's_sign": {"agree": 3, "disagree": 0}, "on_each_pair's_order": {"agree": 3, "disagree": 0}, "mean_difference": 0.0533, "mean_absolute_difference_as_percent_of_the_mean_size": 3.4, "mean_absolute_difference_in_changes_between_members_as_percent_of_their_mean_size": 2.4}, "ωB97M-V against r²SCAN+rVV10": {"on_each_member's_sign": {"agree": 3, "disagree": 0}, "on_each_pair's_order": {"agree": 3, "disagree": 0}, "mean_difference": 0.13, "mean_absolute_difference_as_percent_of_the_mean_size": 8.3, "mean_absolute_difference_in_changes_between_members_as_percent_of_their_mean_size": 5.6}}}]}